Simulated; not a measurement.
{"material": "Pm-3m ThTe(110) on P-4m2 AlInP₂(112) [zincblende (110)]", "family": "metals on semiconductors and insulators", "design": {"substrate": "AlInP2", "film": "ThTe", "fit": 1}, "method": "One abrupt interface between two stoichiometric slabs in vacuum, at 0 K, with the film strained to the substrate. Indices are on the axes of each space group's standard setting. Each crystal was relaxed beforehand in r²SCAN+rVV10 in VASP. The learned potential PET-MAD ranked its faces and endings, and with D3 chose the arrangement, and but for magnetic metals and some other magnets set the film's thinning and inner displacements and each slab's far face, which DFT holds as they are. r²SCAN+rVV10 in our DFT code (PAW, 480 eV, dipole correction) relaxed up to 6 Å on each side of the interface, and the same atoms of each slab alone, for up to three pairs of endings. The values are those of the pair with the highest work of separation less the cost of its two cuts, which is the potential's less what the bare slabs gain in DFT. Band edges are those of the unstrained bulk crystals in HSE06, plus any spin–orbit shift from r²SCAN in VASP, lined up by the atoms' potentials in each slab's middle, and followed to the interface along any field there.", "check_against_measurements": {"summary": "The barriers were compared with published measurements on 249 pairs, whatever face was measured and with a pair's two barriers related by its measured gap, and were 0.45 eV off for electrons and 0.53 for holes (root mean square), with the largest misses on wide gaps. Their differences between two substrates under one metal beat predicting none, though for electrons only narrowly without the gaps of over 5 eV, but those between two metals on one substrate didn't: they were 0.44 eV off against 0.38, though 70% of those measured at 0.2 eV or more had the right sign. The works were compared with those of 62 pairs, mostly from liquid drops on ceramics or glass and then raised by 28% (the median by which the solid metals' calculated surface energies exceed their liquids' measured surface tensions), and were 0.76 J/m² too high on average, most of all on nitrides, SiC and diamond, and their differences were worse than predicting none (1.04 against 0.54 J/m²). The dipole is unchecked. Where two metals' barriers were calculated to differ by 0.65 eV or more, the measured difference was typically a third of that, so a ranking of metals is the calculation's, and may not hold in real contacts. The 25 electron barriers that were calculated at 0.6 eV or less, with 1.5 eV or more for holes, were 0.5 eV too low on average. About a fifth of the library was added after this comparison: most of its magnets, ordered alloys and semimetals, every crystal of over 24 atoms, and those with Pr, Nd or a noble gas. Eleven electron barriers with those metals, seven of them Cr's, were then 0.77 eV off, or 0.43 without Cr on BN, which was 2.2 eV too low. Three more were stopped unfinished.", "properties": {"electron barrier": {"bar": "missed, with an error in a change of substrate of 0.63 eV, against a bar of 0.40 and 1.31 for predicting no change", "least_change_taken_as_resolved": "0.65 eV"}, "hole barrier": {"bar": "missed, with an error in a change of substrate of 0.80 eV, against a bar of 0.40 and 1.71 for predicting no change", "least_change_taken_as_resolved": "0.8 eV"}}, "failed": {"a barrier's change between two metals on one substrate": "an error of 0.44 eV, against a bar of 0.40 and 0.38 for predicting no change", "work of separation": "an error in a change of 1.04 J/m², against a bar of 0.45 and 0.54 for predicting no change"}}, "known_limit": "Against measurements of liquid metals on crystals with a gap, this method's works of separation did worse than predicting no change. They are those of ideal, clean faces, and can be many times the measured ones, above all on diamond, SiC and nitrides.", "warnings": ["AlInP₂ is a small ordered cell, which stands for a crystal whose mixed atoms are usually disordered. Its gap and band edges may differ from a random one's by a few tenths of an eV.", "Nothing tests how far the two crystals would react in time, or whether this interface could be grown. Other faces, endings or oxygen contents can give very different values."], "substrate": {"formula": "AlInP2", "space_group": "P-4m2", "lattice_lengths_A": [4.0, 4.0, 5.688], "face": "(112)", "cells_in_the_ending": 1, "outer_planes_before_relaxing": "AlInP₂, AlInP₂ at 2.1 Å", "on_the_relaxed_bare_face": "each element's outermost atom lies at a depth of 0.0 Å for P, 0.7 Å for In and 0.7 Å for Al", "hse06_gap_eV": 2.19, "r2scan_rvv10_gap_without_spin_orbit_coupling_eV": 1.84, "spin_orbit_coupling_included": true, "bare_ionisation_energy_eV": 5.84, "bare_electron_affinity_eV": 3.65}, "film": {"formula": "ThTe", "space_group": "Pm-3m", "lattice_lengths_A": [3.852, 3.852, 3.852], "face": "(110)", "cells_in_the_ending": 1, "outer_planes_before_relaxing": "ThTe, ThTe at 2.7 Å", "on_the_relaxed_bare_face": "each element's outermost atom lies at a depth of 0.0 Å for Te and 0.3 Å for Th", "note": "The lattice lengths are the unstrained crystal's, and the bare levels the strained film's.", "bare_work_function_eV": 2.66}, "fit": "2 cells of ThTe(110) on 1 of AlInP₂(112), with [1-10] along [1-10], in 45.4 Å² and 56 atoms; the film is strained by +4.1% and +3.8% in the plane and −4.1% along its normal", "values": {"electron_barrier_eV": 0.19, "hole_barrier_eV": 2.0, "work_of_separation_J_per_m2": 1.49, "shortest_distance_across_A": 2.79, "interface_dipole_eV": -1.18}, "standard_errors": {}, "definitions": {"electron_barrier_eV": "The substrate's conduction edge less the Fermi level.", "hole_barrier_eV": "The Fermi level less the substrate's valence edge.", "work_of_separation_J_per_m2": "The energy to part the interface into two relaxed slabs, with the film still strained.", "shortest_distance_across_A": "The shortest distance between an atom of the substrate and one of the film.", "interface_dipole_eV": "How far joining raises the film's levels against the substrate's, from where a common vacuum level puts them."}, "search": ["the learned potential PET-MAD, with D3's dispersion, relaxed 32 placings, and has a work of separation of 1.39 J/m² for this one", "AlInP₂ ends, before relaxing and in one cell of its face, in AlInP₂, AlInP₂ at 2.1 Å", "ThTe ends, before relaxing and in one cell of its face, in ThTe, ThTe at 2.7 Å", "AlInP₂'s indices are on its ordered cell's axes, and its (112) is the (110) face of its parent zincblende"], "other_endings": [], "bonding": "shortest distance across 2.79 Å (Te–Al, the film's atom first); contacts within 1.17 times their covalent radii and 0.7 Å of both atoms' shortest: Te–Al 2.2 per nm² at 2.79 Å, Th–P 4.4 per nm² at 2.80–2.82 Å, Te–In 2.2 per nm² at 2.92 Å", "structure": {"cell_A": [[5.656, 0.0, 0.0], [0.0, 8.022, 0.0], [0.0, 0.0, 43.2]], "symbols": "P In Al P P In Al P P In Al P P In Al P P In Al P P In Al P P In Al P P In Al P P In Al P Th Te Th Te Th Te Th Te Th Te Th Te Th Te Th Te Th Te Th Te", "substrate_atoms": 36, "positions_from_the_learned_potential_A": [[4.18, 5.84, 6.9], [5.26, 7.99, 7.58], [5.23, 3.91, 7.63], [3.98, 2.04, 7.07], [1.39, 3.85, 9.11], [2.83, 5.94, 9.08], [2.82, 1.95, 9.13], [1.42, 0.02, 9.3], [4.22, 1.86, 11.08], [5.63, 3.96, 11.22], [5.64, 7.96, 11.21], [4.2, 6.05, 11.25], [1.41, 7.88, 13.11], [2.83, 1.95, 13.2], [2.83, 5.96, 13.2], [1.41, 4.05, 13.28], [4.24, 5.88, 15.11], [5.66, 7.98, 15.2], [-0.0, 3.97, 15.2], [4.24, 2.05, 15.29], [1.41, 3.89, 17.12], [2.83, 5.98, 17.21], [2.83, 1.97, 17.21], [1.41, 0.06, 17.3], [4.26, 1.88, 19.11], [0.01, 3.97, 19.2], [0.01, 7.99, 19.2], [4.26, 6.07, 19.3], [1.41, 7.88, 21.15], [2.81, 1.95, 21.16], [2.83, 5.99, 21.17], [1.45, 4.07, 21.31], [4.09, 5.85, 23.16], [5.57, 7.93, 23.17], [5.59, 4.02, 23.12], [4.27, 2.09, 23.21], [4.05, 1.98, 35.97], [1.23, 3.99, 36.3], [1.23, 1.99, 33.6], [4.04, 3.98, 33.54], [4.05, 1.98, 30.98], [1.22, 3.98, 30.98], [1.21, 2.0, 28.39], [4.04, 3.99, 28.45], [4.06, 1.97, 26.02], [1.24, 4.0, 25.63], [4.05, 5.99, 35.97], [1.23, 8.0, 36.3], [1.23, 6.0, 33.6], [4.04, 7.99, 33.54], [4.05, 5.99, 30.98], [1.22, 7.99, 30.98], [1.22, 5.98, 28.39], [4.08, 7.99, 28.47], [4.06, 5.99, 25.99], [1.37, 7.99, 25.79]], "relaxed_positions_A": [[4.18, 5.84, 6.9], [5.26, 7.99, 7.58], [5.23, 3.91, 7.63], [3.98, 2.04, 7.07], [1.39, 3.85, 9.11], [2.83, 5.94, 9.08], [2.82, 1.95, 9.13], [1.42, 0.02, 9.3], [4.22, 1.86, 11.08], [5.63, 3.96, 11.22], [5.64, 7.96, 11.21], [4.2, 6.05, 11.25], [1.41, 7.88, 13.11], [2.83, 1.95, 13.2], [2.83, 5.96, 13.2], [1.41, 4.05, 13.28], [4.24, 5.88, 15.11], [5.66, 7.98, 15.2], [0.0, 3.97, 15.2], [4.24, 2.05, 15.29], [1.41, 3.89, 17.12], [2.83, 5.98, 17.21], [2.83, 1.97, 17.21], [1.41, 0.06, 17.3], [4.24, 1.88, 19.11], [0.01, 3.97, 19.23], [0.01, 7.99, 19.22], [4.26, 6.08, 19.29], [1.42, 7.89, 21.15], [2.82, 1.98, 21.2], [2.84, 6.0, 21.19], [1.45, 4.09, 21.32], [4.13, 5.87, 23.16], [5.6, 7.95, 23.21], [5.63, 4.04, 23.18], [4.31, 2.11, 23.21], [3.92, 1.98, 36.14], [1.1, 4.0, 36.47], [1.1, 1.99, 33.77], [3.92, 3.99, 33.72], [3.92, 1.99, 31.16], [1.09, 3.99, 31.16], [1.08, 1.99, 28.49], [3.91, 4.0, 28.53], [3.93, 1.99, 25.99], [1.13, 4.01, 25.72], [3.92, 6.0, 36.14], [1.1, 8.01, 36.47], [1.1, 6.0, 33.77], [3.92, 8.0, 33.72], [3.92, 6.0, 31.16], [1.09, 8.0, 31.16], [1.09, 5.99, 28.48], [3.93, 8.0, 28.54], [3.92, 5.99, 25.97], [1.21, 8.0, 25.84]], "largest_force_eV_per_A": 0.039}, "run_times": ["structure search with the learned potential PET-MAD and D3 (56 atoms): 121 s on 16 vCPUs (AMD EPYC).", "r²SCAN+rVV10 potentials and edges of a bulk crystal in our DFT code (4 atoms): 5 s on 16 vCPUs (AMD EPYC).", "HSE06 band edges of a bulk crystal in our DFT code (4 atoms): 7 s on 16 vCPUs (AMD EPYC).", "r²SCAN+rVV10 relaxation of a slab in our DFT code, 3 runs (20 to 56 atoms): 40 to 165 s each on 16 vCPUs (AMD EPYC, Intel Xeon).", "r²SCAN+rVV10 single point of a slab in our DFT code, 3 runs (20 to 56 atoms): 16 to 96 s each on 16 vCPUs (AMD EPYC, Intel Xeon)."]}